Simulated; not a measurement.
{"series": "Pairs of an interstitial N with a defect between the sites in 4H-SiC, at the charge 0", "what_changes": "the partner", "about": "These values are gathered from the members' own records, and the series may have further members that aren't given here. A pair of members is compared in the methods that have both. The methods disagree on it if two put it in opposite orders, each by more than any stated margin, and it's otherwise too close to tell if one is within that margin. Signs are counted likewise. A percentage is null where the mean size is within the margin. Agreement between methods doesn't show that they're right.", "quantities": [{"quantity": "the relaxation volume, in Å³", "methods_and_checks": ["Plane-wave PAW DFT, from supercells' stresses, with each method on its own lattice. Against measurements, and as a share of their mean size, HSE06 missed the volumes of 12 dopants in Si, Ge, GaAs and diamond by 20% on average, the pressure shifts of 16 levels in Si, Ge, GaAs and InP by 19%, and the traceless dipoles of 6 defects in Si and diamond by 26%, with every clear sign right. Most of those levels' shifts are largely the band's own. No other host was checked, and so no oxide or nitride."], "members": [{"member": "an interstitial H", "HSE06": 12.5, "DD-r²SCAN": 12.6, "r²SCAN": 12.8}, {"member": "an interstitial N", "HSE06": 18.3, "DD-r²SCAN": 18.4, "r²SCAN": 18.8}], "agreement": {"margin": 0.7, "all methods": {"on_each_member's_sign": {"agree": 2, "disagree": 0}, "on_each_pair's_order": {"agree": 1, "disagree": 0}}, "DD-r²SCAN against HSE06": {"on_each_member's_sign": {"agree": 2, "disagree": 0}, "on_each_pair's_order": {"agree": 1, "disagree": 0}, "mean_difference": 0.1, "mean_absolute_difference_as_percent_of_the_mean_size": 0.6, "mean_absolute_difference_in_changes_between_members_as_percent_of_their_mean_size": 0.0}, "r²SCAN against HSE06": {"on_each_member's_sign": {"agree": 2, "disagree": 0}, "on_each_pair's_order": {"agree": 1, "disagree": 0}, "mean_difference": 0.4, "mean_absolute_difference_as_percent_of_the_mean_size": 2.6, "mean_absolute_difference_in_changes_between_members_as_percent_of_their_mean_size": 3.4}}}]}